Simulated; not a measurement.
{"formula": "Bi2ReO6", "space_group": "Aea2", "property": "magnetic ground state among collinear orders", "method": {"name": "r²SCAN", "program": "dft", "known_error": "On oxides and halides that come out as metals without a U in our tests, it told rightly whether a magnet has a net moment or is an antiferromagnet in 25 of 44, and gave moments to 32 of 38 that have no magnetic order. Its competing phases and elements may have used any of our builds. Put on one zero, their energies agreed within 0.13 meV per atom in nine of ten, but about one magnetic run in fifty ended in another state."}, "notes": ["The moments are spins alone, and a site's is that within a sphere whose radius is about 0.4 of its atom's shortest bond.", "A label such as O1 counts that element's sites, in the structure's order.", "The values with spin–orbit coupling rest on a further run, with no atom moved and the spins started along c. All the others leave it out.", "The polarisation is averaged over about 0.1 eV.", "Without a U, r²SCAN can turn an insulating oxide or halide with moments into a metal.", "r²SCAN can give a metal moments that are too large, or that the real one lacks, and can choose the wrong order."], "caution": "Some of these results are doubtful; see the notes after them.", "values": {"magnetic_order": "ferromagnetic", "kind_of_order_is_decided_in_this_method": false, "net_moment_μB_per_formula_unit": 0.54, "magnetisation_T": 0.052, "site_moments_μB": {"Re": 0.21, "O1": 0.06}, "spin_polarisation_at_fermi_level_percent": 85, "with_spin_orbit": {"sizes_of_spin_moments_μB": {"Re": 0.16}, "net_spin_moment_μB_per_formula_unit": 0.42}, "without_it_on_the_same_k_points": {"sizes_of_spin_moments_μB": {"Re": 0.22}, "net_spin_moment_μB_per_formula_unit": 0.55}, "list_of_orders": [{"order": "spins opposed in none of the Re–Re pairs at 5.35 Å and all at 8.79 Å", "energy_meV_per_magnetic_atom": -0.1}, {"order": "parallel spins", "energy_meV_per_magnetic_atom": 0}, {"order": "spins opposed in all of the Re–Re pairs at 5.35 Å (0.3 μB on only half of the Re)", "energy_meV_per_magnetic_atom": 10.9}, {"order": "no moments", "energy_meV_per_magnetic_atom": 31}]}, "structure": {"cell": {"a": 5.347, "b": 16.715, "c": 5.353}, "sites": [["Bi", "8b", 0.0191, 0.1722, 0], ["Re", "4a", 0, 0, 0.4593], ["O", "8b", 0.0636, 0.1105, 0.434], ["O", "8b", 0.2406, 0.2492, 0.7299], ["O", "8b", 0.2471, 0.4851, 0.2025]], "relaxed_in": "r²SCAN", "starting_structure": "a guess, made by putting other elements into another crystal's structure, and relaxing or resizing it with learned potentials"}, "ground_state": {"method": "r²SCAN", "program": "dft", "energy_above_hull_meV_per_atom": 12}, "notes_on_the_results": {"notes": ["By their coarse meshes of k-points, the list's energies can be several meV off.", "The magnetic order is undecided, since the lowest states are too close to rank with confidence. One of them has opposed spins and no net moment, and the values are for another. The pairs that O bridges at over 140° are Re–O–Re at 3.78 Å (165°).", "This is the lowest state found from eight collinear starts. The list's distances and energies, per Re, are from rougher runs with fewer k-points, on the structure relaxed from parallel spins. With the two compared states relaxed and with the full k-points, the best other state lies 0.5 meV per Re higher."]}}